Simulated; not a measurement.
{"property": "structure and energy of a dislocation's core", "host": "GaSb", "host_structure": "zinc-blende", "dislocation": "perfect screw dislocation", "burgers_vector": "1/2⟨110⟩, 4.34 Å long", "line": "⟨110⟩", "form": "a bonding from a further search, split or spread over 9 Å", "series": "The perfect screw dislocation by host and by form, and the dislocations of GaSb.", "cell": "A periodic cell of 288 atoms, 8.7 Å long along the line, has two straight dislocations of opposite sign. Each lies 21 Å from the nearest other, and the cell was strained to cancel its mean stress, except along the line. They were begun undissociated, and the cell is too small for widely split partials.", "method": "Plane-wave PAW DFT, at 0 K, with no vibrations or spin–orbit coupling. Every run has a cutoff of 330 eV (the middle of its fade, and below the program's default for many elements), with the DFT code's larger frozen core for Sb, and Gaussian smearing of 0.01 eV. r²SCAN relaxed the structures, at its own lattice. The values in HSE06 and a dielectric-dependent r²SCAN hybrid (6.4% exact exchange, which is 1/ε∞ in r²SCAN) are single points on those. Each supercell's energy follows the DFT code's search for lower electronic states, magnetic ones included. Forces are under 0.005 eV/Å on a 1×1×2 k-mesh that is shifted by a quarter step. The final energies and bands are on Γ-centred meshes, of 1×1×6 in r²SCAN, and 1×1×4 in HSE06 and the dielectric-dependent r²SCAN hybrid.", "search": "Classical potentials, fitted to other crystals of this sort or to this one, relaxed 7580 starts from elasticity, some after heating. DFT relaxed 2 of their low or well-known forms. It also relaxed 3 from further searches in this crystal or its relatives, by DFT or with a potential's help. The learned potential PET-MAD then relaxed 320 random leaps from the lowest, and DFT relaxed none of its other forms. Only neutral, stoichiometric cells of this period were tried.", "definition": "Energies are for each Å of one dislocation, as the mean of the two. The excess is over the same atoms in the perfect crystal, and depends on this cell. The core's energy is that less the array's anisotropic elastic energy, such that a lone dipole of width d along x has 2 E_core + 2 K ln(d/b). So it depends on the choice of b as the core's radius. The excess volume is the cell's over the crystal's for the same atoms, at the crystal's length along the line. Forms are compared by the core's energy, with r²SCAN's elastic energies in every method.", "known_errors": "This kind of calculation missed its check against measurements. Only 4 of 11 HSE06 level depths were within a factor of 1.5 (median error 61%), and those of partials in CdTe, ZnSe and GaN, which charge each other in these cells, were 680–850% too deep. r²SCAN matched 9 of 11 imaged forms, no better than guessing, missing AlN's edge and GaN's mixed core. Two spacings in CdTe were 1% and 11% too wide. Energies and bond lengths are unchecked. For the lowest forms of 12 partials and Lomer dislocations, a cell with 1.8 times the atoms changed the core's energy by 0.005 eV/Å (2%) on average, and the array's HSE06 gap by 0.05 eV (5%). Split and metallic cores can change several times as much. In 19 random cases, twice as many leaps from another seed found a lower form twice, by up to 0.015 eV/Å (4%), and once missed the first search's, by 0.07 eV/Å (12%). In 58 tests of r²SCAN, PBEsol and RPBE on small cells, these settings gave forces within 0.5% of those at 600 eV with the default cores.", "doubts": ["Some of these results are doubtful; see the notes after them."], "excess_energy_eV_per_ang": {"r²SCAN": 0.597, "HSE06": 0.6, "dielectric-dependent r²SCAN hybrid": 0.618}, "agreement": "They span 0.021 eV/Å, or 3% of their mean size.", "in_r²SCAN": {"core_energy_eV_per_ang": 0.267, "elastic_energy_eV_per_ang": 0.331, "prefactor_K_eV_per_ang": 0.307, "excess_volume_ang3_per_ang": 3.7, "crystal": {"lattice_ang": {"a": 6.134}, "stiffness_GPa": {"C11": 87, "C12": 37, "C44": 44}}}, "forms": {"energy_over_r²SCAN's_lowest_form_eV_per_ang": {"a bonding from a further search, split or spread over 9 Å": {"r²SCAN": 0.0, "HSE06": 0.0, "dielectric-dependent r²SCAN hybrid": 0.0}, "glide set, reconstructed with a double period": {"r²SCAN": 0.042, "HSE06": 0.049, "dielectric-dependent r²SCAN hybrid": 0.045}, "shuffle set, in the middle of a six-membered ring (rings as seen along the line)": {"r²SCAN": 0.103, "HSE06": 0.111, "dielectric-dependent r²SCAN hybrid": 0.108}}, "agreement": "No method puts another form more than 0.005 eV/Å below r²SCAN's lowest."}, "Kohn_Sham_levels": {"about": "In eV above the perfect crystal's valence edge, as the potential at the atoms farthest from the cores places it, and at the mesh's k-points. Each lowest_empty_level includes any fall that r²SCAN finds on a mesh with 3×3 points across the line, which catches valleys away from Γ. They include the shifts from the array's strain. Where has_gap is false, bands overlap or are partly filled. bands has up to four filled and four empty ones that reach into the gap (in a magnetic cell each is one spin's), each as its lowest and highest level, its filling, and at its end nearest mid-gap its shares within 2.3 bonds of each core (where an even spread gives 0.13).", "r²SCAN": {"crystal's_gap": 0.42, "highest_filled_level": 0.08, "lowest_empty_level": 0.34, "has_gap": true}, "HSE06": {"crystal's_gap": 0.78, "highest_filled_level": 0.11, "lowest_empty_level": 0.64, "has_gap": true, "bands": [[-0.26, 0.11, 1.0, 0.11, 0.11], [0.64, 1.14, 0.0, 0.17, 0.17]]}, "dielectric-dependent r²SCAN hybrid": {"crystal's_gap": 0.7, "highest_filled_level": 0.1, "lowest_empty_level": 0.57, "has_gap": true}}, "structure_in_r²SCAN": {"about": "z is along the line, and y normal to {111}. The atoms nearest to a core are given as element, x, y and z in Å from its middle, and Löwdin charge in e (less the cell's mean). Atoms count as bonded within 1.2 times the crystal's bond, and like ones that share no unlike neighbour within 1.22 times their covalent radii's sum and 1.4 bonds (1.5 if both lack a neighbour).", "cell_ang": [[23.16, -21.28, 2.17], [22.19, 21.28, -2.17], [0.0, 0.0, 8.67]], "one of the two cores": {"period_ang": 8.67, "in_8.67_ang_of_line": {"rings_of_3_4_5_or_7_atoms": {"5": 6}, "atoms_without_their_four_usual_neighbours": {"Ga bonded to 1 Ga and 3 Sb": 2, "Sb bonded to 3 Ga and 1 Sb": 2}}, "shortest_and_longest_bonds_ang": {"Ga–Sb": [2.6, 2.8], "Sb–Sb": [2.91, 2.91], "Ga–Ga": [2.52, 2.52]}, "least_and_greatest_bond_angle_deg": [86, 130], "least_and_greatest_Voronoi_volume_percent_over_the_crystal's": [-7.2, 9.9], "atoms": ["Sb -0.05 -0.80 5.74 0.20", "Sb -0.49 -0.74 1.41 0.20", "Ga 0.98 0.15 8.03 -0.20", "Ga 1.00 0.07 3.46 -0.22", "Ga -2.35 0.38 5.17 -0.21", "Ga -2.53 0.40 2.65 -0.22", "Sb 1.42 2.73 3.36 0.20", "Sb 1.41 2.77 7.72 0.20", "Sb 3.26 -1.04 0.20 0.21", "Ga -0.59 -3.41 1.14 -0.21", "Ga -0.50 -3.43 5.47 -0.20", "Sb 3.31 -1.08 3.11 0.23", "Ga 0.14 3.70 1.27 -0.21", "Ga 0.19 3.70 5.57 -0.21", "Sb -2.37 2.86 1.59 0.20", "Sb -2.32 2.94 5.84 0.21", "Sb 0.68 -4.38 7.71 0.22", "Sb 0.67 -4.42 3.32 0.22", "Sb -4.52 -0.68 6.40 0.19", "Ga 3.21 -3.60 8.07 -0.23", "Sb -4.80 -0.76 2.12 0.20", "Ga 3.20 -3.69 3.54 -0.23"]}}, "notes_on_the_results": {"doubts": ["A core is split or spread over 9 Å, so its parts lie nearer to the other dislocation than its middle does, and its energy depends on this cell more than a compact one's.", "The lowest form here is split into two 30° partials, side by side. "]}, "run_times": ["r²SCAN relaxations of a clean dipole's atoms and cell, in the DFT code (288 atoms): 47 s on one H100.", "r²SCAN band edges of a clean dipole, in the DFT code, 3 runs (288 atoms): 11 to 56 s each on one H100.", "r²SCAN single point of a clean dipole, with a search for lower electronic states, in the DFT code (288 atoms): 35 s on one H100.", "HSE06 single point of a clean dipole, with a search for lower electronic states, in the DFT code (288 atoms): 55 s on one H100.", "dielectric-dependent r²SCAN hybrid single point of a clean dipole, with a search for lower electronic states, in the DFT code (288 atoms): 67 s on one H100.", "a search for other forms of the cores, with the learned potential PET-MAD, 2 runs (288 atoms): 349 to 484 s each on 16 vCPUs (AMD EPYC, Intel Xeon).", "r²SCAN single point of the perfect supercell, with a search for lower electronic states, in the DFT code (288 atoms): 39 s on one H100.", "HSE06 single point of the perfect supercell, with a search for lower electronic states, in the DFT code (288 atoms): 43 s on one H200.", "dielectric-dependent r²SCAN hybrid single point of the perfect supercell, with a search for lower electronic states, in the DFT code (288 atoms): 51 s on one H200.", "r²SCAN relaxations of a clean dipole's atoms and cell, in the DFT code, 2 runs (288 atoms): 1,108 to 2,122 s each on 60 vCPUs (AMD EPYC, Intel Xeon)."]}